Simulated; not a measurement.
{"formula": "LaNi6Al6", "space_group": "Immm", "property": "plasma frequency and Fermi velocity", "method": {"name": "r²SCAN", "program": "The DFT code and BoltzTraP2 26.3.1", "known_error": "In our tests on 28 metals, its plasma frequencies missed the measured ones by 13% in the median and were mostly too high, most of all in the magnets Fe and FeSn, at 1.7 and 2.6 times the measured."}, "notes": ["BoltzTraP2 interpolated the bands from 4508 irreducible k-points. The sums over the Fermi surface are at 300 K, without spin–orbit coupling. The plasma frequency is Drude's, unscreened. All electrons are taken to have one mean free path λ, which isn't calculated. Correlations that make electrons heavier are left out."], "values": {"plasma_frequency_eV": 3.5, "rms_fermi_velocity_1e5_m_per_s": 3.42, "resistivity_times_mean_free_path_1e-16_ohm_m2": 15.0, "lowest_plasma_frequency_eV": 2.68, "highest_plasma_frequency_eV": 4.72, "resistivity_times_mean_free_path_along_best_axis_1e-16_ohm_m2": 9.49, "resistivity_times_mean_free_path_along_worst_axis_1e-16_ohm_m2": 21.3}, "structure": {"cell": {"a": 4.922, "b": 8.41, "c": 8.685}, "sites": [["La", "2a", 0, 0, 0], ["Ni", "4h", 0, 0.2618, 0.5], ["Ni", "8k", 0.25, 0.25, 0.25], ["Al", "4g", 0, 0.3443, 0], ["Al", "4i", 0, 0, 0.3506], ["Al", "4j", 0.5, 0, 0.2051]], "relaxed_in": "r²SCAN", "starting_structure": "a guess, made by putting other elements into a known structure and scaling its cell"}, "ground_state": {"method": "r²SCAN", "program": "dft", "energy_above_hull_meV_per_atom": 121, "magnetic_order": "none"}, "notes_on_the_results": {"notes": ["The plasma frequency is 4.72 eV along b, 2.71 along c and 2.68 along a, with a root mean square of 3.50. On their own k-mesh, these sums have 0.55 states per eV and atom at the Fermi level.", "The resistivity times λ is 9.49 × 10⁻¹⁶ Ω m² along b, 21.2 along a and 21.3 along c, with a harmonic mean of 15.0."]}, "run_times": {"this_property": ["r²SCAN single point with band energies, 14 runs (13 atoms, 256 k-points): from 10 s (bands at 89 k-points) to 29 s (bands at 901 k-points) on 16 vCPUs (AMD EPYC), summing to 5.1 min.", "BoltzTraP2, band interpolation and Boltzmann transport, 4 runs (13 atoms, 6 bands): from 3 s (89 irreducible k-points) to 11 s (1,408 irreducible k-points) on 4 vCPUs (AMD EPYC), summing to 22 s.", "BoltzTraP2, band interpolation and Boltzmann transport (13 atoms, 6 bands, 4,508 irreducible k-points): 72 s on 32 vCPUs (AMD EPYC).", "Together these used 2.0 vCPU-hours."]}}